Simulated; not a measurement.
{"formula": "LaIn", "space_group": "Cmcm", "property": "orbital make-up of the electronic states", "method": {"name": "r²SCAN, with Löwdin's projections of the states", "program": "our DFT code", "known_error": "In our tests on 61 crystals, our DFT code and VASP agreed within 0.05 eV on a centre and 1 point on a share nine times in ten, but another choice of orbitals often changes a share by 10 to 60% of itself, and typically moves a centre by 0.1 eV, or by 0.3 for an early metal's d and 0.7 for a metal's p."}, "notes": ["Our DFT code projects the states on free atoms' orbitals, made orthogonal by Löwdin's method, and our own script averages over energy, so counts and shares are approximate.", "A shell's centre is the mean energy of the middle 80% of its filled states, over all its element's atoms, and its marks are the means around their 10% and 90% points. Its count includes its share of the bonds, so a formally empty shell has one too.", "Energies are from the Fermi level, and states are counted down to −12 eV, or −17 for La 5d, In 5s and In 5p. A shell may have gaps between its marks, so its centre is a mean and needn't be a level. Weight in a distant band can pull a mark far out, and the centre too.", "Densities of states are of both spins, and are converged to about 5%, except beside narrow peaks and in dips. Those at the Fermi level are averaged over about 0.1 eV, so beside a steep edge they take in its tail.", "The rest of the states lies in shells that aren't named, such as most elements' outer s, or in no orbital, as between the atoms. Most metals' empty p shells aren't projected on, so their neighbours' counts and shares take in part of that weight.", "The d shell of La is wide enough to take in part of the neighbours' states, so its weight in the filled states and at the Fermi level can be too high.", "The f shell of La is empty in the free atom, so its count is mixed in from other states, and its weight in the filled states and at the Fermi level depends much on the projection.", "These states are calculated without spin–orbit coupling, which would split In 5p."], "caution": "The crystal's structure or ground state is in some doubt; see the notes after the results.", "values": {"filled_shells": {"La 5d": {"electrons_per_atom": 1.9, "centre_eV": -1.4, "lower_mark_eV": -4.9, "upper_mark_eV": -0.3}, "La 4f": {"electrons_per_atom": 0.1, "centre_eV": -0.89, "lower_mark_eV": -3.1, "upper_mark_eV": -0.3}, "In 5s": {"electrons_per_atom": 1.1, "centre_eV": -5.31, "lower_mark_eV": -6.8, "upper_mark_eV": -3.1}, "In 5p": {"electrons_per_atom": 2.3, "centre_eV": -1.4, "lower_mark_eV": -4.5, "upper_mark_eV": -0.4}}, "states_at_the_fermi_level_per_eV_per_atom": 0.86, "mean_states_per_eV_per_atom_in_ranges_from_the_fermi_level": {"−1.5 to 0 eV": 1.0, "−0.3 to 0 eV": 0.49, "0 to 0.3 eV": 1.29, "0 to 1.5 eV": 0.96}, "shares_at_the_fermi_level_percent": {"La 5d": 68, "In 5p": 23, "La 4f": 3, "In 5s": 1, "the rest": 6}, "states_at_the_fermi_level_per_eV_per_atom_of_its_element": {"La 5d": 1.17, "La 4f": 0.05, "In 5s": 0.02, "In 5p": 0.39}}, "structure": {"cell": {"a": 4.861, "b": 11.966, "c": 4.582}, "sites": [["La", "4c", 0, 0.1353, 0.25], ["In", "4c", 0, 0.4223, 0.25]], "relaxed_in": "r²SCAN", "starting_structure": "a guess, made by putting other elements into another crystal's structure, and relaxing or resizing it with learned potentials"}, "ground_state": {"method": "r²SCAN", "program": "our DFT code", "energy_above_hull_meV_per_atom": 23, "magnetic_order": "none"}, "notes_on_the_results": {"notes": ["Within 1.5 eV of the Fermi level the density of states, per eV and atom and averaged over about 0.1 eV, is highest (2.58) at the upper end of that range. Within 1.5 eV of the Fermi level it is lowest (0.48) at −0.15 eV.", "The remaining notes are on the crystal's structure and ground state.", "The crystal lies 23 meV per atom above another structure of this formula, one from our own calculations in space group I4/mmm."]}, "run_times": {"this_property": ["Our DFT code, r²SCAN single point with density of states (4 atoms, 8×8×8 k-mesh, 3,150-point k-mesh for the density of states): 34 s on 16 vCPUs (Intel Xeon)."]}}